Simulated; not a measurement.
{"material": "amorphous Si₆₆Y₁₉Al₁₅ oxide", "family": "silicate, aluminate and oxynitride glasses", "design": {"Al": 15, "Mg": 0, "Sr": 0, "La": 0, "Y": 19, "Sc": 0, "Ta": 0, "Ti": 0, "nitrogen": 0}, "nominal_atomic_percent": {"Si": 23.32, "Y": 6.71, "Al": 5.3, "O": 64.66}, "method": "One small cell of this glass, which a learned potential quenched from the melt. r²SCAN in the DFT code relaxed the atoms without spin, in a cell whose volume the potential had set, and HSE06 was run on the result. A gap lies between a cell's highest filled and lowest empty levels at Γ, so tail and defect states count. The formation energy is from the elements' crystals and O₂ and N₂ molecules, with no correction. The quench is many orders of magnitude faster than any real melt's, and the glass has no hydrogen or pores, so a deposited film may be denser or lighter. This composition may crystallise or unmix when it is really melted.", "check_against_measurements": "None of these values has been checked against measurements.", "atoms_in_the_cell": {"Al": 4, "O": 53, "Si": 19, "Y": 6}, "shows_crystalline_order": false, "formation_energy_ev_per_atom": -3.134, "r2scan_gap_ev": 5.171, "hse06_gap_ev": 6.264, "relaxation": {"converged": true, "steps": 11, "energy_change_ev": -0.152, "largest_force_left_ev_per_angstrom": 0.045}, "structure_from_the_learned_potential": {"cubic_cell_side_angstrom": 10.547, "positions_angstrom": {"Al": [[9.923, 10.18, 5.25], [3.707, 5.079, 8.929], [6.117, 2.472, 2.204], [4.15, 2.709, 9.974]], "O": [[8.937, 9.911, 1.6], [9.215, 6.255, 5.739], [4.372, 7.216, 10.506], [9.178, 2.372, 0.572], [0.019, 6.941, 9.686], [1.052, 3.375, 0.844], [4.633, 3.666, 6.005], [4.381, 4.438, 10.433], [1.432, 5.708, 1.856], [4.968, 9.871, 0.153], [7.138, 7.74, 6.661], [0.582, 2.146, 9.156], [9.183, 0.052, 6.753], [0.606, 0.736, 0.729], [7.633, 3.9, 9.699], [5.323, 2.741, 3.68], [5.543, 2.283, 9.025], [3.003, 4.013, 3.95], [3.121, 1.747, 4.996], [7.524, 7.219, 4.075], [1.155, 3.086, 6.693], [6.621, 5.423, 5.68], [7.591, 9.42, 8.646], [0.88, 10.05, 2.945], [8.065, 1.477, 8.659], [2.67, 8.11, 2.478], [9.451, 4.928, 0.945], [2.451, 0.132, 7.113], [5.18, 8.536, 8.349], [2.86, 9.744, 4.596], [6.98, 3.475, 7.248], [2.837, 3.488, 8.728], [7.189, 7.009, 9.295], [0.336, 4.621, 8.566], [0.771, 0.793, 5.151], [0.383, 8.687, 0.82], [3.115, 1.194, 10.16], [2.36, 6.171, 8.978], [3.293, 0.092, 2.115], [10.489, 8.543, 5.2], [9.891, 10.06, 9.229], [2.793, 8.951, 9.614], [6.624, 9.236, 2.811], [1.239, 6.224, 4.752], [5.317, 6.7, 2.618], [5.065, 5.351, 7.881], [7.038, 3.878, 1.588], [8.704, 10.5, 4.082], [10.419, 3.877, 3.137], [0.687, 6.982, 7.158], [7.543, 7.235, 1.404], [7.198, 1.184, 2.296], [4.868, 1.944, 1.054]], "Si": [[8.703, 0.038, 8.255], [4.069, 0.532, 0.778], [7.658, 6.65, 5.555], [7.814, 10.368, 2.78], [0.025, 10.022, 1.595], [5.824, 4.492, 6.731], [0.138, 7.017, 5.622], [6.741, 8.089, 8.181], [1.268, 3.349, 8.233], [0.183, 2.192, 0.212], [6.681, 7.594, 2.755], [8.345, 3.765, 0.62], [4.378, 8.654, 9.759], [0.775, 6.175, 8.517], [2.462, 9.593, 3.036], [7.032, 2.716, 8.675], [0.308, 4.547, 1.76], [2.322, 0.407, 5.564], [4.111, 3.023, 4.638]], "Y": [[8.903, 8.143, 10.408], [6.033, 5.851, 0.426], [1.987, 7.305, 0.419], [2.956, 6.168, 3.477], [1.503, 10.533, 8.983], [1.062, 3.036, 4.642]]}}, "structure_relaxed_by_dft": {"cubic_cell_side_angstrom": 10.547, "positions_angstrom": {"Al": [[9.925, 10.142, 5.269], [3.726, 5.173, 9.033], [6.126, 2.427, 2.211], [4.16, 2.714, 9.966]], "O": [[9.025, 9.895, 1.63], [9.14, 6.169, 5.742], [4.364, 7.107, 10.322], [9.175, 2.379, 0.495], [10.526, 6.838, 9.846], [1.011, 3.488, 0.826], [4.608, 3.672, 5.994], [4.411, 4.428, 10.494], [1.323, 5.771, 1.936], [4.972, 9.767, 0.119], [7.199, 7.776, 6.646], [0.661, 2.121, 9.186], [9.271, 0.081, 6.784], [0.66, 0.867, 0.888], [7.607, 3.956, 9.696], [5.274, 2.694, 3.658], [5.536, 2.352, 8.976], [2.942, 3.964, 3.987], [3.135, 1.695, 5.022], [7.559, 7.269, 4.062], [1.219, 3.016, 6.731], [6.466, 5.516, 5.623], [7.616, 9.465, 8.608], [0.929, 9.9, 2.929], [8.034, 1.561, 8.573], [2.745, 8.031, 2.48], [9.375, 4.91, 1.012], [2.417, 0.022, 7.088], [5.194, 8.563, 8.268], [2.913, 9.689, 4.575], [6.977, 3.606, 7.22], [2.856, 3.543, 8.777], [7.191, 7.09, 9.295], [0.302, 4.572, 8.548], [0.804, 0.714, 5.098], [0.526, 8.876, 0.594], [3.166, 1.144, 10.119], [2.278, 6.153, 9.011], [3.333, 0.021, 2.067], [10.421, 8.488, 5.248], [9.843, 10.2, 9.289], [2.8, 8.906, 9.568], [6.679, 9.266, 2.761], [1.191, 6.173, 4.943], [5.43, 6.734, 2.493], [5.009, 5.379, 7.881], [7.012, 3.835, 1.575], [8.726, 10.51, 4.105], [10.422, 3.864, 3.189], [0.46, 7.017, 7.304], [7.661, 7.29, 1.379], [7.287, 1.204, 2.29], [4.928, 1.862, 1.014]], "Si": [[8.696, 0.122, 8.245], [4.117, 0.468, 0.729], [7.609, 6.658, 5.531], [7.872, 10.378, 2.785], [0.1, 10.055, 1.569], [5.759, 4.55, 6.716], [0.029, 6.981, 5.728], [6.759, 8.139, 8.145], [1.314, 3.339, 8.253], [0.204, 2.245, 0.214], [6.766, 7.629, 2.706], [8.313, 3.744, 0.607], [4.377, 8.6, 9.664], [0.689, 6.131, 8.604], [2.524, 9.527, 3.014], [7.012, 2.808, 8.623], [0.235, 4.569, 1.818], [2.347, 0.339, 5.549], [4.085, 2.986, 4.64]], "Y": [[8.912, 8.245, 10.352], [6.086, 5.888, 0.453], [1.982, 7.303, 0.431], [2.775, 6.126, 3.602], [1.495, 10.484, 8.978], [1.031, 2.947, 4.684]]}}, "run_times": ["a learned potential's quench at 7 K/ps in LAMMPS, 4 melts to a run, 4 runs (399 atoms): 3,776 to 3,981 s each on 4 vCPUs (AMD EPYC).", "a learned potential's quench of 6 small cells in LAMMPS (82 atoms): 234 s on 4 vCPUs (AMD EPYC).", "r²SCAN relaxation, 6 runs (82 atoms): 28 to 155 s each on 16 vCPUs (AMD EPYC, Intel Xeon).", "r²SCAN single point, 6 runs (82 atoms): 5 to 19 s each on 16 vCPUs (AMD EPYC, Intel Xeon).", "HSE06 single point, 6 runs (82 atoms): 10 to 29 s each on 16 vCPUs (AMD EPYC, Intel Xeon)."]}